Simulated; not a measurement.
{"material": "Fm-3m Li₂Te(110) on I-42d CuInSe₂(110)", "family": "junctions of semiconductors and insulators", "design": {"substrate": "CuInSe2", "film": "Li2Te", "fit": 1}, "method": "One abrupt interface between two stoichiometric slabs in vacuum, at 0 K, with the film strained to the substrate. Indices are on the axes of each space group's standard setting. Each crystal was relaxed beforehand in r²SCAN+rVV10 in VASP. The learned potential PET-MAD ranked its faces and endings, and with D3 chose the arrangement, and but for magnetic metals and some other magnets set the film's thinning and inner displacements and each slab's far face, which DFT holds as they are. r²SCAN+rVV10 in our DFT code (PAW, 480 eV, dipole correction) relaxed up to 6 Å on each side of the interface, and the same atoms of each slab alone, for up to three pairs of endings. The values are those of the pair with the highest work of separation less the cost of its two cuts, which is the potential's less what the bare slabs gain in DFT. Band edges are those of the unstrained bulk crystals in HSE06, plus any spin–orbit shift from r²SCAN in VASP, lined up by the atoms' potentials in each slab's middle, and followed to the interface along any field there.", "check_against_measurements": {"summary": "The valence offsets were compared with published measurements on 103 pairs, whatever face was measured, and the conduction offsets on 40, many of them derived from measured gaps. They were 0.91 and 0.93 eV off (root mean square). Half of the valence offsets were within 0.38 eV, but 19 missed by over 1 eV, and the worst by 3.9 eV. Sorted afterwards, those with a face that is said to be made neutral by a partly filled plane, or with a warning of a field, did no better than predicting no change, and those with a gap of over 6 eV were about 1.2 eV off. The work and the dipole are unchecked. About a fifth of the library was added after this comparison: most of its magnets, ordered alloys and semimetals, every crystal of over 24 atoms, and those with Pr, Nd or a noble gas.", "properties": {"valence offset": {"bar": "missed, with a mean error in a change of 0.92 eV, against a bar of 0.35 and 1.76 for predicting no change", "least_change_taken_as_resolved": "0.95 eV"}, "conduction offset": {"bar": "missed, with a mean error in a change of 0.70 eV, against a bar of 0.35 and 1.42 for predicting no change", "least_change_taken_as_resolved": "0.95 eV"}}}, "known_limit": "Our DFT code often warns that a k-mesh, which is shifted off Γ, lacks the crystal's symmetry. For 107 bulk crystals with that warning, the HSE06 gaps were within 0.1 eV of VASP's. Its effect on the slabs is untested.", "warnings": ["Nothing tests how far the two crystals would react in time, or whether this interface could be grown. Other faces, endings or oxygen contents can give very different values."], "caution": "Some of these results are doubtful; see the notes after them.", "substrate": {"formula": "CuInSe2", "space_group": "I-42d", "lattice_lengths_A": [5.786, 5.786, 11.613], "face": "(110)", "cells_in_the_ending": 1, "outer_planes_before_relaxing": "CuInSe₂, CuInSe₂ at 2.2 Å", "on_the_relaxed_bare_face": "each element's outermost atom lies at a depth of 0.0 Å for Se, 0.8 Å for In and 0.9 Å for Cu", "hse06_gap_eV": 0.74, "r2scan_rvv10_gap_without_spin_orbit_coupling_eV": 0.03, "spin_orbit_coupling_included": true, "bare_ionisation_energy_eV": 5.54, "bare_electron_affinity_eV": 4.8}, "film": {"formula": "Li2Te", "space_group": "Fm-3m", "lattice_lengths_A": [6.484, 6.484, 6.484], "face": "(110)", "cells_in_the_ending": 1, "outer_planes_before_relaxing": "Li₂Te, Li₂Te at 2.3 Å", "on_the_relaxed_bare_face": "each element's outermost atom lies at a depth of 0.0 Å for Te and 0.2 Å for Li", "note": "The lattice lengths are the unstrained crystal's, and the bare levels the strained film's.", "hse06_gap_eV": 2.92, "r2scan_rvv10_gap_without_spin_orbit_coupling_eV": 2.86, "spin_orbit_coupling_included": true, "bare_ionisation_energy_eV": 5.4, "bare_electron_affinity_eV": 2.48}, "fit": "3 cells of Li₂Te(110) on 2 of CuInSe₂(110), with [1-1-2] along [1-10], in 95.0 Å² and 160 atoms; the film is strained by +3.4% and +3.0% in the plane and −1.4% along its normal", "values": {"valence_offset_eV": -0.53, "conduction_offset_eV": 1.65, "work_of_separation_J_per_m2": 0.4, "shortest_distance_across_A": 2.66, "interface_dipole_eV": -0.67, "alignment": "straddling (type I), with the lower conduction edge in CuInSe₂ and the higher valence edge in CuInSe₂"}, "standard_errors": {}, "definitions": {"valence_offset_eV": "The film's valence edge less the substrate's.", "conduction_offset_eV": "The film's conduction edge less the substrate's.", "work_of_separation_J_per_m2": "The energy to part the interface into two relaxed slabs, with the film still strained.", "shortest_distance_across_A": "The shortest distance between an atom of the substrate and one of the film.", "interface_dipole_eV": "How far joining raises the film's levels against the substrate's, from where a common vacuum level puts them."}, "search": ["the learned potential PET-MAD, with D3's dispersion, relaxed 32 placings, and has a work of separation of 0.44 J/m² for this one", "CuInSe₂ ends, before relaxing and in one cell of its face, in CuInSe₂, CuInSe₂ at 2.2 Å", "Li₂Te ends, before relaxing and in one cell of its face, in Li₂Te, Li₂Te at 2.3 Å"], "other_endings": [], "bonding": "shortest distance across 2.66 Å (Li–Se, the film's atom first); contacts within 1.17 times their covalent radii and 0.7 Å of both atoms' shortest: Li–Se 4.2 per nm² at 2.66–2.82 Å, Te–In 2.1 per nm² at 2.82–2.83 Å, Li–Cu 1.1 per nm² at 2.96 Å", "structure": {"cell_A": [[4.713, 6.689, 0.0], [-9.493, 6.689, 0.0], [0.0, 0.0, 51.84]], "symbols": "Se Cu In Se Se Cu In Se Se Cu In Se Se Cu In Se Se Cu In Se Se Cu In Se Se Cu In Se Se Cu In Se Se Cu In Se Se Cu In Se Se Cu In Se Se Cu In Se Se Cu In Se Se Cu In Se Se Cu In Se Se Cu In Se Se Cu In Se Se Cu In Se Se Cu In Se Se Cu In Se Se Cu In Se Se Cu In Se Li Li Te Li Li Te Li Li Te Li Li Te Li Li Te Li Li Te Li Li Te Li Li Te Li Li Te Li Li Te Li Li Te Li Li Te Li Li Te Li Li Te Li Li Te Li Li Te Li Li Te Li Li Te Li Li Te Li Li Te Li Li Te Li Li Te Li Li Te Li Li Te", "substrate_atoms": 88, "positions_from_the_learned_potential_A": [[-4.78, 10.77, 6.68], [-6.83, 9.76, 7.41], [-1.91, 6.52, 7.39], [-6.94, 7.62, 6.52], [1.19, 4.34, 8.73], [-6.18, 6.82, 8.63], [-3.58, 9.95, 8.83], [-3.76, 7.38, 8.96], [-7.21, 7.45, 10.73], [4.7, 6.68, 10.84], [2.36, 3.38, 10.85], [-4.69, 10.96, 10.99], [-3.51, 7.63, 12.78], [-1.2, 3.34, 12.9], [-5.94, 6.69, 12.9], [1.1, 4.08, 13.02], [-4.84, 10.77, 14.82], [2.36, 3.34, 14.95], [0.0, 0.0, 14.95], [-7.06, 7.63, 15.07], [1.24, 4.28, 16.87], [-5.94, 6.69, 16.99], [-3.59, 10.03, 16.99], [-3.65, 7.42, 17.12], [-7.2, 7.42, 18.91], [0.0, 0.0, 19.04], [2.36, 3.34, 19.04], [-4.7, 10.97, 19.16], [-3.51, 7.63, 20.96], [-1.2, 3.34, 21.08], [-5.94, 6.69, 21.08], [1.1, 4.08, 21.21], [-4.98, 10.86, 22.86], [2.26, 3.35, 23.21], [-0.03, 0.08, 23.16], [-7.07, 7.63, 23.28], [1.27, 4.26, 25.2], [-6.19, 6.66, 25.32], [-3.51, 10.07, 24.8], [-3.75, 7.53, 25.17], [-6.95, 7.41, 27.48], [-8.91, 6.57, 26.53], [-6.84, 9.99, 27.22], [-4.39, 10.91, 27.07], [-2.39, 4.08, 6.68], [0.28, 9.76, 7.41], [-9.01, 6.52, 7.39], [0.16, 7.62, 6.52], [-5.91, 4.34, 8.73], [0.92, 6.82, 8.63], [-1.19, 3.27, 8.83], [3.34, 7.38, 8.96], [-0.11, 7.45, 10.73], [-2.4, 6.68, 10.84], [-4.74, 3.38, 10.85], [-2.3, 4.27, 10.99], [-1.12, 0.94, 12.78], [-3.59, 10.03, 12.9], [1.16, 6.69, 12.9], [-1.29, 10.77, 13.02], [-2.45, 4.08, 14.82], [-0.03, 10.03, 14.95], [-2.39, 6.69, 14.95], [0.05, 7.63, 15.07], [-5.86, 4.28, 16.87], [1.16, 6.69, 16.99], [-1.2, 3.34, 16.99], [3.46, 7.42, 17.12], [-0.1, 7.42, 18.91], [-2.39, 6.69, 19.04], [-0.03, 10.03, 19.04], [-2.31, 4.28, 19.16], [-1.12, 0.94, 20.96], [-3.59, 10.03, 21.08], [1.16, 6.69, 21.08], [-1.29, 10.77, 21.21], [-2.38, 4.04, 23.01], [0.06, 9.97, 23.05], [-2.38, 6.63, 23.12], [0.07, 7.57, 23.3], [-5.84, 4.31, 24.88], [1.07, 6.67, 25.33], [-1.2, 3.37, 25.28], [3.44, 7.44, 25.37], [0.15, 7.37, 27.42], [-1.94, 6.95, 26.53], [-0.24, 9.93, 27.07], [-2.73, 4.65, 26.9], [-1.34, 8.46, 45.15], [-1.34, 5.61, 45.15], [1.03, 7.04, 45.32], [1.04, 5.36, 43.12], [1.03, 8.71, 43.12], [-1.33, 3.69, 43.15], [-1.34, 8.7, 40.86], [-1.33, 5.38, 40.86], [1.03, 7.04, 40.86], [1.04, 5.35, 38.6], [1.03, 8.72, 38.6], [-1.32, 3.69, 38.6], [-1.34, 8.7, 36.34], [-1.33, 5.38, 36.34], [1.03, 7.04, 36.34], [1.04, 5.35, 34.08], [1.03, 8.72, 34.08], [-1.32, 3.69, 34.08], [-1.34, 8.66, 31.81], [-1.35, 5.35, 31.9], [0.96, 7.05, 31.9], [0.65, 5.42, 29.61], [1.17, 8.67, 29.68], [-1.24, 3.48, 29.93], [-1.32, 1.77, 45.15], [3.4, 5.61, 45.15], [-8.44, 7.04, 45.32], [-3.72, 12.05, 43.12], [1.05, 2.02, 43.12], [-6.08, 10.38, 43.15], [-1.32, 2.01, 40.86], [3.41, 5.38, 40.86], [-8.44, 7.04, 40.86], [-3.72, 12.04, 38.6], [1.05, 2.03, 38.6], [-6.08, 10.38, 38.6], [-1.32, 2.01, 36.34], [3.41, 5.38, 36.34], [-8.44, 7.04, 36.34], [-3.72, 12.04, 34.08], [1.05, 2.03, 34.08], [-6.08, 10.38, 34.08], [-1.29, 1.9, 32.0], [3.36, 5.57, 31.98], [-8.4, 6.93, 31.82], [-7.99, 5.67, 29.17], [0.97, 2.02, 29.72], [-6.5, 10.55, 29.96], [-6.08, 8.46, 45.15], [-6.07, 5.61, 45.15], [-3.71, 7.04, 45.32], [-3.7, 5.36, 43.12], [-3.71, 8.71, 43.12], [-1.35, 10.38, 43.15], [-6.08, 8.7, 40.86], [-6.07, 5.38, 40.86], [-3.7, 7.04, 40.86], [-3.7, 5.35, 38.6], [-3.71, 8.72, 38.6], [-1.35, 10.38, 38.6], [-6.08, 8.7, 36.34], [-6.07, 5.38, 36.34], [-3.7, 7.04, 36.34], [-3.7, 5.35, 34.08], [-3.71, 8.72, 34.08], [-1.35, 10.38, 34.08], [-6.13, 8.61, 31.87], [-5.97, 5.49, 31.87], [-3.69, 7.12, 31.66], [-3.32, 5.17, 29.5], [-3.92, 9.3, 29.47], [-1.25, 10.49, 29.65]], "relaxed_positions_A": [[-4.78, 10.77, 6.68], [-6.83, 9.76, 7.41], [-1.91, 6.52, 7.39], [-6.94, 7.62, 6.52], [1.19, 4.34, 8.73], [-6.18, 6.82, 8.63], [-3.58, 9.95, 8.83], [-3.76, 7.38, 8.96], [-7.21, 7.45, 10.73], [4.7, 6.68, 10.84], [2.36, 3.38, 10.85], [-4.69, 10.96, 10.99], [-3.51, 7.63, 12.78], [-1.2, 3.34, 12.9], [-5.94, 6.69, 12.9], [1.1, 4.08, 13.02], [-4.84, 10.77, 14.82], [2.36, 3.34, 14.95], [0.0, 0.0, 14.95], [-7.06, 7.63, 15.07], [1.24, 4.28, 16.87], [-5.94, 6.69, 16.99], [-3.59, 10.03, 16.99], [-3.65, 7.42, 17.12], [-7.2, 7.42, 18.91], [0.0, 0.0, 19.04], [2.36, 3.34, 19.04], [-4.7, 10.97, 19.16], [-3.51, 7.63, 20.96], [-1.2, 3.34, 21.08], [-5.94, 6.69, 21.08], [1.1, 4.08, 21.21], [-4.99, 10.86, 22.86], [2.26, 3.35, 23.21], [-0.03, 0.07, 23.16], [-7.07, 7.64, 23.28], [1.26, 4.27, 25.21], [-6.16, 6.67, 25.3], [-3.53, 10.07, 24.81], [-3.76, 7.53, 25.16], [-6.95, 7.4, 27.45], [-8.91, 6.58, 26.52], [-6.84, 9.98, 27.22], [-4.41, 10.94, 27.06], [-2.39, 4.08, 6.68], [0.28, 9.76, 7.41], [-9.01, 6.52, 7.39], [0.16, 7.62, 6.52], [-5.91, 4.34, 8.73], [0.92, 6.82, 8.63], [-1.19, 3.27, 8.83], [3.34, 7.38, 8.96], [-0.11, 7.45, 10.73], [-2.4, 6.68, 10.84], [-4.74, 3.38, 10.85], [-2.3, 4.27, 10.99], [-1.12, 0.94, 12.78], [-3.59, 10.03, 12.9], [1.16, 6.69, 12.9], [-1.29, 10.77, 13.02], [-2.45, 4.08, 14.82], [-0.03, 10.03, 14.95], [-2.39, 6.69, 14.95], [0.05, 7.63, 15.07], [-5.86, 4.28, 16.87], [1.16, 6.69, 16.99], [-1.2, 3.34, 16.99], [3.46, 7.42, 17.12], [-0.1, 7.42, 18.91], [-2.39, 6.69, 19.04], [-0.03, 10.03, 19.04], [-2.31, 4.28, 19.16], [-1.12, 0.94, 20.96], [-3.59, 10.03, 21.08], [1.16, 6.69, 21.08], [-1.29, 10.77, 21.21], [-2.38, 4.03, 23.01], [0.06, 9.99, 23.06], [-2.39, 6.63, 23.11], [0.06, 7.58, 23.29], [-5.85, 4.31, 24.89], [1.09, 6.68, 25.31], [-1.21, 3.38, 25.3], [3.44, 7.45, 25.36], [0.14, 7.36, 27.41], [-1.95, 6.94, 26.53], [-0.23, 9.91, 27.06], [-2.75, 4.66, 26.91], [-1.34, 8.45, 45.2], [-1.34, 5.6, 45.2], [1.03, 7.03, 45.38], [1.03, 5.35, 43.17], [1.02, 8.7, 43.18], [-1.33, 3.68, 43.2], [-1.34, 8.69, 40.92], [-1.33, 5.37, 40.92], [1.03, 7.03, 40.92], [1.03, 5.34, 38.66], [1.02, 8.71, 38.66], [-1.33, 3.68, 38.66], [-1.34, 8.69, 36.4], [-1.33, 5.37, 36.4], [1.03, 7.03, 36.4], [1.03, 5.34, 34.14], [1.02, 8.71, 34.14], [-1.33, 3.68, 34.14], [-1.34, 8.65, 31.85], [-1.34, 5.32, 31.92], [0.96, 7.05, 31.92], [0.65, 5.42, 29.61], [1.17, 8.67, 29.69], [-1.24, 3.47, 29.91], [-1.32, 1.76, 45.2], [3.4, 5.6, 45.2], [-8.45, 7.03, 45.38], [-3.73, 12.04, 43.17], [1.05, 2.01, 43.18], [-6.09, 10.37, 43.2], [-1.32, 2.0, 40.92], [3.4, 5.37, 40.92], [-8.44, 7.03, 40.92], [-3.72, 12.03, 38.66], [1.05, 2.02, 38.66], [-6.08, 10.37, 38.66], [-1.32, 2.0, 36.4], [3.4, 5.37, 36.4], [-8.44, 7.03, 36.4], [-3.72, 12.03, 34.14], [1.05, 2.02, 34.14], [-6.08, 10.37, 34.14], [-1.29, 1.91, 32.03], [3.35, 5.56, 32.01], [-8.41, 6.91, 31.84], [-7.99, 5.68, 29.19], [0.97, 2.02, 29.78], [-6.5, 10.54, 29.96], [-6.08, 8.45, 45.2], [-6.07, 5.6, 45.2], [-3.71, 7.03, 45.38], [-3.7, 5.35, 43.17], [-3.71, 8.7, 43.18], [-1.35, 10.37, 43.2], [-6.08, 8.69, 40.92], [-6.07, 5.37, 40.92], [-3.71, 7.03, 40.92], [-3.7, 5.34, 38.66], [-3.71, 8.71, 38.66], [-1.35, 10.37, 38.66], [-6.08, 8.69, 36.4], [-6.07, 5.37, 36.4], [-3.71, 7.03, 36.4], [-3.7, 5.34, 34.14], [-3.71, 8.71, 34.14], [-1.35, 10.37, 34.14], [-6.14, 8.6, 31.91], [-5.98, 5.46, 31.9], [-3.7, 7.11, 31.68], [-3.33, 5.17, 29.52], [-3.92, 9.25, 29.49], [-1.26, 10.46, 29.64]], "largest_force_eV_per_A": 0.025}, "notes_on_the_results": {"warnings": ["r²SCAN all but closes CuInSe₂'s gap, so its edges are less sure."]}, "run_times": ["structure search with the learned potential PET-MAD and D3 (160 atoms): 260 s on 16 vCPUs (AMD EPYC).", "r²SCAN+rVV10 potentials and edges of a bulk crystal in our DFT code, 2 runs (3 to 8 atoms): 5 to 10 s each on 16 vCPUs (AMD EPYC).", "HSE06 band edges of a bulk crystal in our DFT code, 2 runs (3 to 8 atoms): 6 to 13 s each on 16 vCPUs (AMD EPYC, Intel Xeon).", "r²SCAN+rVV10 relaxation of a slab in our DFT code, 3 runs (72 to 160 atoms): 32 to 374 s each on 16 vCPUs (AMD EPYC).", "r²SCAN+rVV10 single point of a slab in our DFT code, 3 runs (72 to 160 atoms): 36 to 348 s each on 16 vCPUs (AMD EPYC)."]}